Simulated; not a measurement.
{"formula": "Fr5IrO6", "space_group": "C2/m", "property": "Bader charges", "method": {"name": "r²SCAN, with Bader's analysis of the density", "program": "our DFT code", "known_error": "In our tests on over 100 crystals, our DFT code's and VASP's mean charges of an element differed by 0.01 e in the median, and by about 0.3 e at most, in perchlorates, where our DFT code's match a calculation with all the electrons."}, "notes": ["A Bader charge is not an oxidation state: in a salt it's usually smaller, and in an alloy it also counts how the atoms share the space.", "Our own script averages the atoms' charges, and gives any maximum of the density on a bond between two like atoms of a non-metal or metalloid to those atoms.", "Electrons between the atoms, as in an electride, count as an atom's unless the density has a maximum there.", "The values leave out spin–orbit coupling.", "The remaining notes are on the crystal's structure and ground state.", "Nearly all the compounds of Fr from which the hull is built are copies of like elements' compounds, so a missing competing phase is likelier than usual.", "Without a U, r²SCAN can turn an insulating oxide or halide with moments into a metal.", "The magnetic orders were compared without spin–orbit coupling, which is strong on Ir, and can change which is lowest.", "r²SCAN can give a metal moments that are too large, or that the real one lacks, and can choose the wrong order."], "caution": "The crystal's structure or ground state is in some doubt; see the notes after the results.", "structure": {"cell": {"a": 7.112, "b": 12.357, "c": 6.851, "beta": 110.61}, "sites": [["Fr", "2a", 0, 0, 0], ["Fr", "4g", 0, 0.3394, 0], ["Fr", "4h", 0, 0.1686, 0.5], ["Ir", "2d", 0, 0.5, 0.5], ["O", "4i", 0.3371, 0, 0.6789], ["O", "8j", 0.1693, 0.3909, 0.6725]], "relaxed_in": "r²SCAN", "starting_structure": "a guess, made by putting other elements into another crystal's structure, with its cell estimated from like compounds, by learned potentials and a fit to DFT's volumes"}, "values": {"mean_charges_e": {"Fr": 0.85, "Ir": 2.36, "O": -1.1}, "mean_basin_volumes_Å3": {"Fr": 36.2, "Ir": 10.6, "O": 15.0}}, "ground_state": {"method": "r²SCAN", "program": "our DFT code", "energy_above_hull_meV_per_atom": 14, "magnetic_order": "ferromagnetic", "kind_of_order_is_decided_in_this_method": false}, "notes_on_the_results": {"notes": ["The remaining notes are on the crystal's structure and ground state.", "The magnetic order is undecided, since the lowest states are too close to rank with confidence."]}, "run_times": {"this_property": ["Our DFT code, r²SCAN single point with Bader charges (12 atoms, 320 k-points, spin-polarised): 95 s on 16 vCPUs (Intel Xeon)."]}}